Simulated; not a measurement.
{"formula": "Rb6CaO4", "space_group": "P6_3mc", "property": "effective masses", "method": {"name": "r²SCAN without spin–orbit coupling or phonons, as the bare bands' conductivity masses, averaged over each edge's carriers at 300 K", "program": "The DFT code and BoltzTraP2 26.3.1", "known_error": "We have no test on bands as narrow as its holes', whose masses depend strongly on the functional, and whose real carriers often hop as small polarons, while in our tests the electrons' masses of 12 semiconductors were 8% off HSE06's."}, "notes": ["A carrier's mass is the harmonic mean over directions.", "The distance to the next band is the least at one k-point, among the states within 0.1 eV of the edge.", "The remaining notes are on the crystal's structure and ground state.", "The gap in r²SCAN is typically 20 to 30% too narrow, by our tests."], "structure": {"cell": {"a": 9.153, "c": 6.943}, "sites": [["Rb", "6c", 0.1402, 0.8598, 0], ["Rb", "6c", 0.4631, 0.5369, 0.321], ["Ca", "2b", "1/3", "2/3", 0.7217], ["O", "2b", "1/3", "2/3", 0.0431], ["O", "6c", 0.197, 0.803, 0.6154]], "relaxed_in": "r²SCAN", "starting_structure": "a guess, made by putting other elements into another crystal's structure, and relaxing or resizing it with learned potentials"}, "values": {"electron_mass_mₑ": 0.55, "electron_masses_by_direction_mₑ": {"in the ab plane": 0.57, "along c": 0.51}, "electron_density_of_states_mass_mₑ": 0.53, "effective_density_of_conduction_states_at_300_K_per_cm3": 9.6e+18, "conduction_bottom_at": "Γ", "distance_to_the_next_conduction_band_eV": 1.31, "hole_mass_mₑ": 4.2, "hole_masses_by_direction_mₑ": {"in the ab plane": 4.9, "along c": 3.2}, "hole_density_of_states_mass_mₑ": 3.9, "effective_density_of_valence_states_at_300_K_per_cm3": 1.9e+20, "valence_top_at": "Γ", "distance_to_the_next_valence_band_eV": 0.08}, "ground_state": {"method": "r²SCAN", "program": "dft", "energy_above_hull_meV_per_atom": 0, "magnetic_order": "none"}, "run_times": {"this_property": ["r²SCAN single point with band energies, 5 runs (22 atoms, 36 k-points): from 18 s (bands at 20 k-points) to 2.6 min (bands at 320 k-points) on 16 vCPUs, summing to 5.0 min.", "BoltzTraP2, band interpolation and Boltzmann transport (22 atoms, 15 bands, 136 irreducible k-points): 3 s on 4 vCPUs (AMD EPYC).", "Together these used 81 vCPU-minutes."]}}